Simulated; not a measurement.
{"material": "amorphous Si₇₁Mg₂₀Al₉ oxide", "family": "silicate, aluminate and oxynitride glasses", "design": {"Al": 9, "Mg": 20, "Sr": 0, "La": 0, "Y": 0, "Sc": 0, "Ta": 0, "Ti": 0, "nitrogen": 0}, "nominal_atomic_percent": {"Si": 25.77, "Mg": 7.26, "Al": 3.27, "O": 63.7}, "method": "One small cell of this glass, which a learned potential quenched from the melt. r²SCAN in the DFT code relaxed the atoms without spin, in a cell whose volume the potential had set, and HSE06 was run on the result. A gap lies between a cell's highest filled and lowest empty levels at Γ, so tail and defect states count. The formation energy is from the elements' crystals and O₂ and N₂ molecules, with no correction. The quench is many orders of magnitude faster than any real melt's, and the glass has no hydrogen or pores, so a deposited film may be denser or lighter. This composition may crystallise or unmix when it is really melted.", "check_against_measurements": "None of these values has been checked against measurements.", "atoms_in_the_cell": {"Al": 4, "Mg": 5, "O": 51, "Si": 20}, "shows_crystalline_order": false, "formation_energy_ev_per_atom": -2.923, "r2scan_gap_ev": 4.173, "hse06_gap_ev": 5.283, "relaxation": {"converged": true, "steps": 5, "energy_change_ev": -0.104, "largest_force_left_ev_per_angstrom": 0.044}, "structure_from_the_learned_potential": {"cubic_cell_side_angstrom": 10.394, "positions_angstrom": {"Al": [[5.133, 8.377, 5.375], [5.358, 2.892, 0.372], [1.965, 5.209, 7.423], [10.323, 10.096, 7.409]], "Mg": [[3.848, 0.652, 7.704], [2.335, 10.195, 9.858], [7.024, 0.985, 9.442], [9.656, 7.077, 6.011], [9.975, 8.083, 2.578]], "O": [[8.396, 9.584, 9.616], [5.063, 3.483, 6.863], [2.83, 1.497, 9.096], [7.725, 3.255, 7.076], [5.921, 0.592, 7.838], [4.195, 7.281, 9.913], [5.679, 1.1, 0.536], [6.076, 7.634, 4.128], [1.97, 6.137, 3.869], [0.967, 9.881, 6.038], [2.982, 1.841, 6.464], [5.283, 6.248, 1.686], [6.211, 3.797, 1.565], [7.421, 6.41, 6.052], [8.884, 7.415, 4.218], [7.228, 1.168, 5.552], [1.234, 8.689, 3.698], [3.25, 10.382, 1.097], [10.051, 9.611, 1.322], [7.172, 7.657, 8.478], [4.358, 2.543, 4.477], [1.063, 3.62, 4.119], [0.681, 5.561, 6.128], [4.842, 0.013, 5.523], [9.385, 6.891, 9.607], [9.538, 8.447, 7.501], [6.339, 5.276, 8.11], [10.23, 6.421, 1.66], [2.742, 0.358, 4.114], [9.255, 1.072, 7.191], [3.732, 3.438, 0.16], [3.531, 8.074, 4.781], [2.547, 6.722, 7.912], [0.449, 10.199, 9.159], [0.309, 0.925, 3.895], [6.665, 8.971, 6.205], [9.503, 4.283, 0.095], [1.162, 2.663, 0.347], [6.313, 2.91, 9.24], [9.756, 2.782, 2.31], [7.695, 5.94, 0.926], [4.951, 7.356, 7.172], [2.868, 4.486, 5.846], [5.088, 0.491, 2.98], [3.366, 9.236, 8.368], [5.391, 8.898, 1.217], [1.957, 3.991, 8.593], [7.164, 5.42, 3.464], [3.166, 7.646, 2.08], [9.172, 1.532, 0.055], [9.216, 2.742, 4.988]], "Si": [[6.33, 0.114, 6.365], [10.001, 2.863, 0.704], [6.581, 5.304, 1.92], [3.807, 3.066, 5.943], [10.289, 2.497, 3.806], [8.652, 8.105, 8.858], [4.794, 0.027, 1.43], [7.386, 6.762, 4.372], [4.216, 0.928, 4.242], [6.357, 3.694, 7.83], [4.503, 7.524, 1.12], [8.427, 2.061, 6.218], [1.304, 10.184, 4.506], [3.726, 7.678, 8.393], [6.487, 6.699, 7.401], [2.571, 7.641, 3.59], [1.559, 4.95, 4.848], [2.445, 2.923, 9.724], [9.271, 5.871, 0.532], [9.71, 10.335, 10.371]]}}, "structure_relaxed_by_dft": {"cubic_cell_side_angstrom": 10.394, "positions_angstrom": {"Al": [[5.135, 8.408, 5.358], [5.371, 2.9, 0.392], [1.975, 5.18, 7.443], [10.328, 10.106, 7.397]], "Mg": [[3.819, 0.641, 7.7], [2.321, 10.177, 9.882], [6.966, 0.945, 9.441], [9.633, 7.077, 6.016], [9.976, 8.117, 2.563]], "O": [[8.385, 9.61, 9.605], [5.055, 3.447, 6.89], [2.84, 1.466, 9.123], [7.721, 3.238, 7.072], [5.892, 0.594, 7.825], [4.174, 7.29, 9.925], [5.649, 1.09, 0.526], [6.068, 7.654, 4.113], [1.962, 6.144, 3.886], [0.975, 9.865, 6.027], [2.947, 1.848, 6.489], [5.289, 6.227, 1.679], [6.257, 3.782, 1.58], [7.424, 6.425, 6.053], [8.874, 7.444, 4.229], [7.213, 1.17, 5.537], [1.243, 8.704, 3.673], [3.244, 10.334, 1.105], [10.055, 9.63, 1.302], [7.171, 7.65, 8.494], [4.369, 2.538, 4.494], [1.062, 3.613, 4.131], [0.682, 5.544, 6.139], [4.842, 0.006, 5.503], [9.406, 6.921, 9.62], [9.513, 8.459, 7.494], [6.345, 5.267, 8.118], [10.198, 6.451, 1.682], [2.745, 0.384, 4.097], [9.257, 1.065, 7.135], [3.751, 3.433, 0.158], [3.52, 8.081, 4.797], [2.548, 6.706, 7.912], [0.437, 10.205, 9.152], [0.297, 0.927, 3.906], [6.663, 8.984, 6.206], [9.547, 4.305, 0.112], [1.185, 2.634, 0.36], [6.325, 2.904, 9.248], [9.768, 2.795, 2.306], [7.694, 5.943, 0.897], [4.96, 7.345, 7.173], [2.865, 4.47, 5.859], [5.089, 0.493, 2.96], [3.347, 9.223, 8.358], [5.41, 8.886, 1.228], [1.966, 3.963, 8.606], [7.201, 5.463, 3.439], [3.189, 7.641, 2.097], [9.181, 1.551, 0.048], [9.199, 2.763, 4.968]], "Si": [[6.316, 0.121, 6.356], [10.029, 2.875, 0.699], [6.599, 5.302, 1.909], [3.802, 3.036, 5.955], [10.287, 2.499, 3.801], [8.648, 8.122, 8.863], [4.781, 0.003, 1.423], [7.379, 6.79, 4.364], [4.229, 0.934, 4.227], [6.357, 3.678, 7.834], [4.521, 7.517, 1.129], [8.411, 2.062, 6.189], [1.316, 10.197, 4.493], [3.726, 7.663, 8.4], [6.49, 6.696, 7.405], [2.578, 7.643, 3.592], [1.569, 4.944, 4.862], [2.469, 2.899, 9.736], [9.275, 5.885, 0.547], [9.701, 10.36, 10.361]]}}, "run_times": ["a learned potential's quench at 7 K/ps in LAMMPS, 4 melts to a run, 4 runs (397 to 402 atoms): 4,212 to 4,340 s each on 4 vCPUs (AMD EPYC).", "a learned potential's quench of 6 small cells in LAMMPS (80 atoms): 254 s on 4 vCPUs (AMD EPYC).", "r²SCAN relaxation, 6 runs (80 to 82 atoms): 24 to 145 s each on 16 vCPUs (Intel Xeon).", "r²SCAN single point, 6 runs (80 to 82 atoms): 8 to 21 s each on 16 vCPUs (Intel Xeon).", "HSE06 single point, 6 runs (80 to 82 atoms): 18 to 48 s each on 16 vCPUs (Intel Xeon)."]}